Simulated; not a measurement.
{"formula": "Cs3GdSb2O6", "space_group": "P-3m1", "property": "band gap", "method": {"name": "HSE06, without phonons or spin–orbit coupling, but for the values that name the coupling", "program": "dft", "known_error": "In our tests on 31 oxides and halides of Zn, Cd, Ga, In, Ge, Sn or Sb, HSE06's gap was nearly always narrower than the measured one, by 0.55 eV on average."}, "notes": ["The least direct gap is taken within one spin.", "That is with the moments along c, and is only an estimate, since a magnet's band edges may be other states in the two methods.", "The remaining notes are on the crystal's structure and ground state.", "r²SCAN can choose the wrong magnetic order, or give one to a crystal that really has none."], "caution": "The crystal's structure or ground state is in some doubt; see the notes after the results.", "values": {"band_gap_eV": 3.8, "gap_type": "indirect", "valence_top_at": "Γ", "conduction_bottom_at": "A", "least_direct_gap_eV": 3.84, "least_direct_gap_at": "Γ", "band_gap_with_spin_orbit_eV": 3.74}, "structure": {"cell": {"a": 6.294, "c": 7.9}, "sites": [["Cs", "1a", 0, 0, 0], ["Cs", "2d", "1/3", "2/3", 0.3267], ["Gd", "1b", 0, 0, 0.5], ["Sb", "2d", "1/3", "2/3", 0.7822], ["O", "6i", 0.1749, 0.8251, 0.6692]], "relaxed_in": "r²SCAN", "starting_structure": "a guess, made by putting other elements into another crystal's structure, and relaxing or resizing it with learned potentials"}, "ground_state": {"method": "r²SCAN", "program": "dft", "energy_above_hull_meV_per_atom": 0, "band_gap_eV": 3.09, "band_gap_with_spin_orbit_eV": 3.03, "magnetic_order": "ferromagnetic", "kind_of_order_is_decided_in_this_method": false}, "notes_on_the_results": {"notes": ["Both edges belong to the majority spin.", "The gap with spin–orbit coupling is HSE06's, less the 0.06 eV that the coupling takes from the gap in r²SCAN on this structure.", "The remaining notes are on the crystal's structure and ground state.", "The magnetic order is undecided, since the lowest states are too close to rank with confidence.", "The gap depends on the order: in r²SCAN and on the same k-points, another state, with opposed spins and no net moment, has a gap that is 0.10 eV wider."]}, "run_times": {"this_property": ["HSE06 single point with band energies (12 atoms, 18 k-points, bands at 2 k-points, spin-polarised): 21 s on 16 vCPUs (AMD EPYC)."]}}